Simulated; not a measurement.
{"series": "Selective deposition: each precursor on a layer of BuPO₃H₂ [butylphosphonic acid] on amorphous HfO₂ with 6.7 OH per nm²", "what_changes": "the precursor", "about": "These values are gathered from the members' own records, and the series may have further members that aren't given here. A pair of members is compared in the methods that have both. The methods disagree on it if two put it in opposite orders, each by more than any stated margin, and it's otherwise too close to tell if one is within that margin. Signs are counted likewise. A percentage is null where the mean size is within the margin. Agreement between methods doesn't show that they're right.", "quantities": [{"quantity": "the whole precursor's adsorption energy on the full layer, in eV", "methods_and_checks": ["Plane-wave PAW DFT on slabs in the DFT code. Learned potentials proposed the structures, r²SCAN+rVV10 converged them, and any other method is a single point on those. Energies have no zero-point terms. Each member has the fastest of its searched reactions, by transition-state theory at 250 °C and 10 Pa, so the sort can change along the series. A product can fall back until its by-product leaves, or until a further step uses it up, which is assumed to take a second. An H atom that splits off an arriving molecule on a metal is assumed not to return. The layer is one packing in a small periodic cell, on an ideal slab, and a missing molecule repeats in every cell. A real layer has a range of gaps, and boundaries and dirt, and can spread aside to make room. A co-reactant can also change it, as by hydrolysing a silane's remaining ligands. So these numbers don't say whether a real film grows. No barrier in a layer has been checked against a measurement. Forty cases on layers were searched again, from another seed and with twice the effort. In r²SCAN+rVV10, 76 bound states moved by 0.06 eV on average (5% of the binding), and three were lower by 0.2 to 0.9 eV. 126 reactions' tops moved by 0.15 eV (13% of their mean distance from the gas's level): 12 were lower by 0.2 to 1.3 eV, and 14 higher by 0.2 to 1.0. So the fastest rate at 250 °C moved over a hundredfold on 17 of 75 faces. Both searches share their potentials and their rules for sites, and can miss the same path. These are calculated steps on ideal slabs, and no forecast of whether or where a film grows, even where the methods agree. A rule that we built on such steps called 22 of 50 published cases of selective deposition rightly (44%), where always saying “no selectivity” gets 25."], "members": [{"member": "Hf(MeCp)₂Me(OMe) [methoxo(methyl)bis(methylcyclopentadienyl)hafnium]", "r²SCAN+rVV10": -0.91, "rev-vdW-DF2": -0.81, "optB88-vdW": -1.18, "HSE06-D3(BJ)": -0.93, "ωB97M-V": -1.06}, {"member": "Hf(NMe₂)₄ [tetrakis(dimethylamido)hafnium]", "r²SCAN+rVV10": -0.78, "rev-vdW-DF2": -0.69, "optB88-vdW": -1.05, "HSE06-D3(BJ)": -0.8, "ωB97M-V": -0.87}, {"member": "Hf(OtBu)₄ [tetrakis(tert-butoxo)hafnium]", "r²SCAN+rVV10": -1.01, "rev-vdW-DF2": -0.88, "optB88-vdW": -1.4, "HSE06-D3(BJ)": -1.01, "ωB97M-V": -1.15}, {"member": "HfCl₄ [hafnium tetrachloride]", "note": "It binds more strongly beyond a barrier to its entry.", "r²SCAN+rVV10": -1.3, "rev-vdW-DF2": -0.95, "optB88-vdW": -1.25, "HSE06-D3(BJ)": -1.36, "ωB97M-V": -1.57}, {"member": "HfCp(NMe₂)₃ [(cyclopentadienyl)tris(dimethylamido)hafnium]", "r²SCAN+rVV10": -0.85, "rev-vdW-DF2": -0.78, "optB88-vdW": -1.14, "HSE06-D3(BJ)": -0.9, "ωB97M-V": -0.98}, {"member": "HfCp₂Me₂ [bis(cyclopentadienyl)dimethylhafnium]", "r²SCAN+rVV10": -0.74, "rev-vdW-DF2": -0.7, "optB88-vdW": -1.01, "HSE06-D3(BJ)": -0.82, "ωB97M-V": -0.87}, {"member": "HfI₄ [hafnium tetraiodide]", "r²SCAN+rVV10": -0.61, "rev-vdW-DF2": -0.53, "optB88-vdW": -0.8, "HSE06-D3(BJ)": -0.85, "ωB97M-V": -0.74}, {"member": "Ru(EtCp)₂ [bis(ethylcyclopentadienyl)ruthenium]", "r²SCAN+rVV10": -0.79, "optB88-vdW": -1.06, "HSE06-D3(BJ)": -0.79, "ωB97M-V": -0.93}]}, {"quantity": "the energy of the fastest reaction's top on the full layer, from the reactants, in eV", "methods_and_checks": ["Plane-wave PAW DFT on slabs in the DFT code. Learned potentials proposed the structures, r²SCAN+rVV10 converged them, and any other method is a single point on those. Energies have no zero-point terms. Each member has the fastest of its searched reactions, by transition-state theory at 250 °C and 10 Pa, so the sort can change along the series. A product can fall back until its by-product leaves, or until a further step uses it up, which is assumed to take a second. An H atom that splits off an arriving molecule on a metal is assumed not to return. The layer is one packing in a small periodic cell, on an ideal slab, and a missing molecule repeats in every cell. A real layer has a range of gaps, and boundaries and dirt, and can spread aside to make room. A co-reactant can also change it, as by hydrolysing a silane's remaining ligands. So these numbers don't say whether a real film grows. No barrier in a layer has been checked against a measurement. Forty cases on layers were searched again, from another seed and with twice the effort. In r²SCAN+rVV10, 76 bound states moved by 0.06 eV on average (5% of the binding), and three were lower by 0.2 to 0.9 eV. 126 reactions' tops moved by 0.15 eV (13% of their mean distance from the gas's level): 12 were lower by 0.2 to 1.3 eV, and 14 higher by 0.2 to 1.0. So the fastest rate at 250 °C moved over a hundredfold on 17 of 75 faces. Both searches share their potentials and their rules for sites, and can miss the same path. These are calculated steps on ideal slabs, and no forecast of whether or where a film grows, even where the methods agree. A rule that we built on such steps called 22 of 50 published cases of selective deposition rightly (44%), where always saying “no selectivity” gets 25."], "members": [{"member": "Hf(MeCp)₂Me(OMe) [methoxo(methyl)bis(methylcyclopentadienyl)hafnium]", "note": "[C₄H₁₀O₃P]H* + Hf(MeCp)₂Me(OMe) → [C₄H₁₀O₃P]Hf(MeCp)₂(OMe)* + CH₄, where the inhibitor's group is in square brackets. Somewhere on its path other bonds changed too, or an inhibitor was pushed up.", "r²SCAN+rVV10": 0.07, "rev-vdW-DF2": 0.2, "optB88-vdW": -0.2, "HSE06-D3(BJ)": 0.09, "ωB97M-V": 0.01}, {"member": "Hf(NMe₂)₄ [tetrakis(dimethylamido)hafnium]", "note": "[C₄H₁₀O₃P]H* + Hf(NMe₂)₄ → [C₄H₁₀O₃P]Hf(NMe₂)₃* + HNMe₂, where the inhibitor's group is in square brackets. Its top is a constrained structure, and no saddle.", "r²SCAN+rVV10": -0.52, "rev-vdW-DF2": -0.35, "optB88-vdW": -0.74, "HSE06-D3(BJ)": -0.46, "ωB97M-V": -0.57}, {"member": "Hf(OtBu)₄ [tetrakis(tert-butoxo)hafnium]", "note": "[C₄H₁₀O₃P]H* + Hf(OtBu)₄ → [C₄H₁₀O₃P]Hf(OtBu)₃* + tBuOH, where the inhibitor's group is in square brackets. Somewhere on its path other bonds changed too, or an inhibitor was pushed up.", "r²SCAN+rVV10": 0.26, "rev-vdW-DF2": 0.66, "optB88-vdW": -0.04, "HSE06-D3(BJ)": 0.37, "ωB97M-V": 0.01}, {"member": "HfCl₄ [hafnium tetrachloride]", "note": "[C₄H₁₀O₃P]H* + HfCl₄ → [C₄H₁₀O₃P]HfCl₃* + HCl, where the inhibitor's group is in square brackets.", "r²SCAN+rVV10": -0.78, "rev-vdW-DF2": -0.47, "optB88-vdW": -0.77, "HSE06-D3(BJ)": -0.82, "ωB97M-V": -0.94}, {"member": "HfCp(NMe₂)₃ [(cyclopentadienyl)tris(dimethylamido)hafnium]", "note": "[C₄H₁₀O₃P]H* + HfCp(NMe₂)₃ → [C₄H₁₀O₃P]Hf(C₅H₅)(NMe₂)₂* + HNMe₂, where the inhibitor's group is in square brackets. Its top is a constrained structure, and no saddle.", "r²SCAN+rVV10": -0.68, "rev-vdW-DF2": -0.44, "optB88-vdW": -0.89, "HSE06-D3(BJ)": -0.65, "ωB97M-V": -0.83}, {"member": "HfCp₂Me₂ [bis(cyclopentadienyl)dimethylhafnium]", "note": "[C₄H₁₀O₃P]H* + HfCp₂Me₂ → [C₄H₁₀O₃P]Hf(C₅H₅)₂Me* + CH₄, where the inhibitor's group is in square brackets.", "r²SCAN+rVV10": 0.39, "rev-vdW-DF2": 0.54, "optB88-vdW": 0.22, "HSE06-D3(BJ)": 0.42, "ωB97M-V": 0.36}, {"member": "HfI₄ [hafnium tetraiodide]", "note": "[C₄H₁₀O₃P]H* + HfI₄ → [C₄H₁₀O₃P]HfI₃* + HI, where the inhibitor's group is in square brackets. Its top is a constrained structure, and no saddle.", "r²SCAN+rVV10": -0.39, "rev-vdW-DF2": -0.2, "optB88-vdW": -0.49, "HSE06-D3(BJ)": -0.69, "ωB97M-V": -0.61}, {"member": "Ru(EtCp)₂ [bis(ethylcyclopentadienyl)ruthenium]", "note": "[C₄H₁₀O₃P]H* + Ru(EtCp)₂ → [C₄H₁₀O₃P]Ru(EtCp)* + EtCpH, where the inhibitor's group is in square brackets. Its top is a constrained structure, and no saddle.", "r²SCAN+rVV10": 2.04, "rev-vdW-DF2": 2.15, "optB88-vdW": 1.69, "HSE06-D3(BJ)": 2.23, "ωB97M-V": 2.13}]}, {"quantity": "the whole precursor's adsorption energy on the layer with one molecule missing, in eV", "methods_and_checks": ["Plane-wave PAW DFT on slabs in the DFT code. Learned potentials proposed the structures, r²SCAN+rVV10 converged them, and any other method is a single point on those. Energies have no zero-point terms. Each member has the fastest of its searched reactions, by transition-state theory at 250 °C and 10 Pa, so the sort can change along the series. A product can fall back until its by-product leaves, or until a further step uses it up, which is assumed to take a second. An H atom that splits off an arriving molecule on a metal is assumed not to return. The layer is one packing in a small periodic cell, on an ideal slab, and a missing molecule repeats in every cell. A real layer has a range of gaps, and boundaries and dirt, and can spread aside to make room. A co-reactant can also change it, as by hydrolysing a silane's remaining ligands. So these numbers don't say whether a real film grows. No barrier in a layer has been checked against a measurement. Forty cases on layers were searched again, from another seed and with twice the effort. In r²SCAN+rVV10, 76 bound states moved by 0.06 eV on average (5% of the binding), and three were lower by 0.2 to 0.9 eV. 126 reactions' tops moved by 0.15 eV (13% of their mean distance from the gas's level): 12 were lower by 0.2 to 1.3 eV, and 14 higher by 0.2 to 1.0. So the fastest rate at 250 °C moved over a hundredfold on 17 of 75 faces. Both searches share their potentials and their rules for sites, and can miss the same path. These are calculated steps on ideal slabs, and no forecast of whether or where a film grows, even where the methods agree. A rule that we built on such steps called 22 of 50 published cases of selective deposition rightly (44%), where always saying “no selectivity” gets 25."], "members": [{"member": "Hf(MeCp)₂Me(OMe) [methoxo(methyl)bis(methylcyclopentadienyl)hafnium]", "r²SCAN+rVV10": -1.16, "rev-vdW-DF2": -1.04, "optB88-vdW": -1.4, "HSE06-D3(BJ)": -1.28, "ωB97M-V": -1.24}, {"member": "Hf(NMe₂)₄ [tetrakis(dimethylamido)hafnium]", "rev-vdW-DF2": -0.86, "optB88-vdW": -1.27, "HSE06-D3(BJ)": -1.09, "ωB97M-V": -1.07}, {"member": "Hf(OtBu)₄ [tetrakis(tert-butoxo)hafnium]", "r²SCAN+rVV10": -1.27, "rev-vdW-DF2": -1.07, "optB88-vdW": -1.69, "HSE06-D3(BJ)": -1.32, "ωB97M-V": -1.49}, {"member": "HfCl₄ [hafnium tetrachloride]", "r²SCAN+rVV10": -1.84, "rev-vdW-DF2": -1.52, "optB88-vdW": -1.82, "HSE06-D3(BJ)": -1.96, "ωB97M-V": -2.09}, {"member": "HfCp(NMe₂)₃ [(cyclopentadienyl)tris(dimethylamido)hafnium]", "r²SCAN+rVV10": -1.22, "rev-vdW-DF2": -1.06, "optB88-vdW": -1.5, "HSE06-D3(BJ)": -1.31, "ωB97M-V": -1.33}, {"member": "HfCp₂Me₂ [bis(cyclopentadienyl)dimethylhafnium]", "r²SCAN+rVV10": -0.99, "rev-vdW-DF2": -0.91, "optB88-vdW": -1.19, "HSE06-D3(BJ)": -1.09, "ωB97M-V": -1.06}, {"member": "HfI₄ [hafnium tetraiodide]", "r²SCAN+rVV10": -1.53, "rev-vdW-DF2": -1.28, "optB88-vdW": -1.55, "HSE06-D3(BJ)": -2.03, "ωB97M-V": -1.87}, {"member": "Ru(EtCp)₂ [bis(ethylcyclopentadienyl)ruthenium]", "r²SCAN+rVV10": -1.3, "rev-vdW-DF2": -1.17, "optB88-vdW": -1.54, "HSE06-D3(BJ)": -1.36, "ωB97M-V": -1.4}]}, {"quantity": "the energy of the fastest reaction's top on the layer with one molecule missing, from the reactants, in eV", "methods_and_checks": ["Plane-wave PAW DFT on slabs in the DFT code. Learned potentials proposed the structures, r²SCAN+rVV10 converged them, and any other method is a single point on those. Energies have no zero-point terms. Each member has the fastest of its searched reactions, by transition-state theory at 250 °C and 10 Pa, so the sort can change along the series. A product can fall back until its by-product leaves, or until a further step uses it up, which is assumed to take a second. An H atom that splits off an arriving molecule on a metal is assumed not to return. The layer is one packing in a small periodic cell, on an ideal slab, and a missing molecule repeats in every cell. A real layer has a range of gaps, and boundaries and dirt, and can spread aside to make room. A co-reactant can also change it, as by hydrolysing a silane's remaining ligands. So these numbers don't say whether a real film grows. No barrier in a layer has been checked against a measurement. Forty cases on layers were searched again, from another seed and with twice the effort. In r²SCAN+rVV10, 76 bound states moved by 0.06 eV on average (5% of the binding), and three were lower by 0.2 to 0.9 eV. 126 reactions' tops moved by 0.15 eV (13% of their mean distance from the gas's level): 12 were lower by 0.2 to 1.3 eV, and 14 higher by 0.2 to 1.0. So the fastest rate at 250 °C moved over a hundredfold on 17 of 75 faces. Both searches share their potentials and their rules for sites, and can miss the same path. These are calculated steps on ideal slabs, and no forecast of whether or where a film grows, even where the methods agree. A rule that we built on such steps called 22 of 50 published cases of selective deposition rightly (44%), where always saying “no selectivity” gets 25."], "members": [{"member": "Hf(MeCp)₂Me(OMe) [methoxo(methyl)bis(methylcyclopentadienyl)hafnium]", "note": "O–H* + Hf(MeCp)₂Me(OMe) → O–Hf(MeCp)₂(OMe)* + CH₄. Its product has no bond to the surface, and may desorb. Somewhere on its path other bonds changed too, or an inhibitor was pushed up.", "r²SCAN+rVV10": -0.29, "rev-vdW-DF2": -0.15, "optB88-vdW": -0.57, "HSE06-D3(BJ)": -0.36, "ωB97M-V": -0.33}, {"member": "Hf(NMe₂)₄ [tetrakis(dimethylamido)hafnium]", "note": "O–H* + Hf(NMe₂)₄ → O–Hf(NMe₂)₃* + HNMe₂, where the product has changes beyond this equation (1 more N–H bond formed with the surface's H). Somewhere on its path other bonds changed too, or an inhibitor was pushed up.", "rev-vdW-DF2": -0.66, "optB88-vdW": -1.12, "HSE06-D3(BJ)": -0.93, "ωB97M-V": -1.07}, {"member": "Hf(OtBu)₄ [tetrakis(tert-butoxo)hafnium]", "note": "[C₄H₉O₃P]H* + Hf(OtBu)₄ → [C₄H₉O₃P]Hf(OtBu)₃* + tBuOH, where the inhibitor's group is in square brackets. Somewhere on its path other bonds changed too, or an inhibitor was pushed up.", "r²SCAN+rVV10": -0.48, "rev-vdW-DF2": -0.18, "optB88-vdW": -0.85, "HSE06-D3(BJ)": -0.48}, {"member": "HfCl₄ [hafnium tetrachloride]", "note": "O–H* + HfCl₄ → O–HfCl₃* + HCl.", "r²SCAN+rVV10": -1.6, "rev-vdW-DF2": -1.23, "optB88-vdW": -1.53, "HSE06-D3(BJ)": -1.77, "ωB97M-V": -1.88}, {"member": "HfCp(NMe₂)₃ [(cyclopentadienyl)tris(dimethylamido)hafnium]", "note": "[C₄H₉O₃P]H* + HfCp(NMe₂)₃ → [C₄H₉O₃P]Hf(C₅H₅)(NMe₂)₂* + HNMe₂, where the inhibitor's group is in square brackets. Its top is a constrained structure, and no saddle.", "r²SCAN+rVV10": -0.75, "rev-vdW-DF2": -0.58, "optB88-vdW": -1.03, "HSE06-D3(BJ)": -0.72, "ωB97M-V": -0.89}, {"member": "HfCp₂Me₂ [bis(cyclopentadienyl)dimethylhafnium]", "note": "[C₄H₉O₃P]H* + HfCp₂Me₂ → [C₄H₉O₃P]Hf(C₅H₅)₂Me* + CH₄, where the inhibitor's group is in square brackets.", "r²SCAN+rVV10": -0.01, "rev-vdW-DF2": 0.07, "optB88-vdW": -0.27, "HSE06-D3(BJ)": -0.03, "ωB97M-V": -0.05}, {"member": "HfI₄ [hafnium tetraiodide]", "note": "[C₄H₉O₃P]H* + HfI₄ → [C₄H₉O₃P]HfI₃* + HI, where the inhibitor's group is in square brackets.", "r²SCAN+rVV10": -0.62, "rev-vdW-DF2": -0.39, "optB88-vdW": -0.66, "HSE06-D3(BJ)": -0.97, "ωB97M-V": -0.89}, {"member": "Ru(EtCp)₂ [bis(ethylcyclopentadienyl)ruthenium]", "note": "O–H* + Ru(EtCp)₂ → O–Ru(EtCp)* + EtCpH.", "r²SCAN+rVV10": 0.69, "rev-vdW-DF2": 0.76, "optB88-vdW": 0.3, "HSE06-D3(BJ)": 0.85, "ωB97M-V": 0.85}]}]}